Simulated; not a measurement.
{"material": "P6₄22 TaSi₂(10-10) on Pmn2₁ Cu₂HgSiS₄(110)", "family": "metals on semiconductors and insulators", "design": {"substrate": "Cu2HgSiS4", "film": "TaSi2", "fit": 1}, "method": "One abrupt interface between two stoichiometric slabs in vacuum, at 0 K, with the film strained to the substrate. Indices are on the axes of each space group's standard setting. Each crystal was relaxed beforehand in r²SCAN+rVV10 in VASP. The learned potential PET-MAD ranked its faces and endings, and with D3 chose the arrangement, and but for magnetic metals and some other magnets set the film's thinning and inner displacements and each slab's far face, which DFT holds as they are. r²SCAN+rVV10 in our DFT code (PAW, 480 eV, dipole correction) relaxed up to 6 Å on each side of the interface, and the same atoms of each slab alone, for up to three pairs of endings. The values are those of the pair with the highest work of separation less the cost of its two cuts, which is the potential's less what the bare slabs gain in DFT. Band edges are those of the unstrained bulk crystals in HSE06, plus any spin–orbit shift from r²SCAN in VASP, lined up by the atoms' potentials in each slab's middle, and followed to the interface along any field there.", "check_against_measurements": {"summary": "The barriers were compared with published measurements on 249 pairs, whatever face was measured and with a pair's two barriers related by its measured gap, and were 0.45 eV off for electrons and 0.53 for holes (root mean square), with the largest misses on wide gaps. Their differences between two substrates under one metal beat predicting none, though for electrons only narrowly without the gaps of over 5 eV, but those between two metals on one substrate didn't: they were 0.44 eV off against 0.38, though 70% of those measured at 0.2 eV or more had the right sign. The works were compared with those of 62 pairs, mostly from liquid drops on ceramics or glass and then raised by 28% (the median by which the solid metals' calculated surface energies exceed their liquids' measured surface tensions), and were 0.76 J/m² too high on average, most of all on nitrides, SiC and diamond, and their differences were worse than predicting none (1.04 against 0.54 J/m²). The dipole is unchecked. Where two metals' barriers were calculated to differ by 0.65 eV or more, the measured difference was typically a third of that, so a ranking of metals is the calculation's, and may not hold in real contacts. The 25 electron barriers that were calculated at 0.6 eV or less, with 1.5 eV or more for holes, were 0.5 eV too low on average. About a fifth of the library was added after this comparison: most of its magnets, ordered alloys and semimetals, every crystal of over 24 atoms, and those with Pr, Nd or a noble gas. Eleven electron barriers with those metals, seven of them Cr's, were then 0.77 eV off, or 0.43 without Cr on BN, which was 2.2 eV too low. Three more were stopped unfinished.", "properties": {"electron barrier": {"bar": "missed, with an error in a change of substrate of 0.63 eV, against a bar of 0.40 and 1.31 for predicting no change", "least_change_taken_as_resolved": "0.65 eV"}, "hole barrier": {"bar": "missed, with an error in a change of substrate of 0.80 eV, against a bar of 0.40 and 1.71 for predicting no change", "least_change_taken_as_resolved": "0.8 eV"}}, "failed": {"a barrier's change between two metals on one substrate": "an error of 0.44 eV, against a bar of 0.40 and 0.38 for predicting no change", "work of separation": "an error in a change of 1.04 J/m², against a bar of 0.45 and 0.54 for predicting no change"}}, "known_limit": "Against measurements of liquid metals on crystals with a gap, this method's works of separation did worse than predicting no change. They are those of ideal, clean faces, and can be many times the measured ones, above all on diamond, SiC and nitrides.", "warnings": ["Nothing tests how far the two crystals would react in time, or whether this interface could be grown. Other faces, endings or oxygen contents can give very different values."], "caution": "Some of these results are doubtful; see the notes after them.", "substrate": {"formula": "Cu2HgSiS4", "space_group": "Pmn2_1", "lattice_lengths_A": [7.58, 6.42, 6.249], "face": "(110)", "cells_in_the_ending": 1, "outer_planes_before_relaxing": "HgS, CuS at 0.4 Å, CuS at 1.2 Å, SiS at 1.7 Å", "on_the_relaxed_bare_face": "each element's outermost atom lies at a depth of 0.0 Å for S, 0.5 Å for Hg, 1.0 Å for Cu and 1.6 Å for Si", "hse06_gap_eV": 1.64, "r2scan_rvv10_gap_without_spin_orbit_coupling_eV": 0.74, "spin_orbit_coupling_included": true, "bare_ionisation_energy_eV": 5.7, "bare_electron_affinity_eV": 4.06}, "film": {"formula": "TaSi2", "space_group": "P6_422", "lattice_lengths_A": [4.767, 4.767, 6.553], "face": "(10-10)", "cells_in_the_ending": 1, "outer_planes_before_relaxing": "Ta, Si₂ at 0.7 Å, Si at 1.3 Å, Ta₂ at 2.1 Å", "on_the_relaxed_bare_face": "each element's outermost atom lies at a depth of 0.0 Å for Ta and 0.3 Å for Si", "note": "The lattice lengths are the unstrained crystal's, and the bare levels the strained film's.", "bare_work_function_eV": 3.87}, "fit": "2 cells of TaSi₂(10-10) on 1 of Cu₂HgSiS₄(110), with [0001] along [001], in 62.1 Å² and 134 atoms; the film is strained by +4.2% and −4.6% in the plane and +0.8% along its normal", "values": {"electron_barrier_eV": 0.67, "hole_barrier_eV": 0.97, "work_of_separation_J_per_m2": 1.53, "shortest_distance_across_A": 2.31, "interface_dipole_eV": -0.86}, "standard_errors": {}, "definitions": {"electron_barrier_eV": "The substrate's conduction edge less the Fermi level.", "hole_barrier_eV": "The Fermi level less the substrate's valence edge.", "work_of_separation_J_per_m2": "The energy to part the interface into two relaxed slabs, with the film still strained.", "shortest_distance_across_A": "The shortest distance between an atom of the substrate and one of the film.", "interface_dipole_eV": "How far joining raises the film's levels against the substrate's, from where a common vacuum level puts them."}, "search": ["the learned potential PET-MAD, with D3's dispersion, relaxed 32 placings of 2 pairs of endings, and has a work of separation of 1.66 J/m² for this one", "Cu₂HgSiS₄ ends, before relaxing and in one cell of its face, in HgS, CuS at 0.4 Å, CuS at 1.2 Å, SiS at 1.7 Å", "TaSi₂ ends, before relaxing and in one cell of its face, in Ta, Si₂ at 0.7 Å, Si at 1.3 Å, Ta₂ at 2.1 Å", "TaSi₂ is chiral, and the search may have laid it in either hand"], "other_endings": ["in the same DFT with TaSi₂ ending in Si₂, Si at 0.7 Å, Ta₂ at 1.4 Å, Si at 2.2 Å, which ranks 0.27 J/m² behind: electron barrier 0.86 eV, hole barrier 0.78 eV, dipole −0.35 eV and work of separation 1.26 J/m², with a bare work function of 4.58 eV for TaSi₂ and Si–S nearest across (its joined cell's furthest atom, of Hg, moved 1.39 Å; less sure, for a rearranged joined cell)"], "bonding": "shortest distance across 2.31 Å (Si–Cu, the film's atom first); contacts within 1.17 times their covalent radii and 0.7 Å of both atoms' shortest: Si–Cu 3.2 per nm² at 2.31–2.39 Å, Ta–S 4.8 per nm² at 2.46–2.69 Å, Ta–Cu 3.2 per nm² at 2.66–2.79 Å, Si–Hg 1.6 per nm² at 2.67 Å, Ta–Hg 3.2 per nm² at 2.92–2.93 Å", "structure": {"cell_A": [[6.249, 0.0, 0.0], [0.0, 9.933, 0.0], [0.0, 0.0, 50.4]], "symbols": "Hg S Cu S Cu S Si S S Si S Cu S Cu S Hg Hg S Cu S Cu S Si S S Si S Cu S Cu S Hg Hg S Cu S Cu S Si S S Si S Cu S Cu S Hg Hg S Cu S Cu S Si S S Si S Cu S Cu S Hg Hg S Cu S Cu S Si S S Si S Cu S Cu S Hg Si Si Si Ta Ta Si Si Si Ta Si Si Si Ta Ta Si Si Si Ta Si Si Si Ta Ta Si Si Si Ta Si Si Si Ta Ta Si Si Si Ta Si Si Si Ta Ta Si Si Si Ta Si Si Si Ta Ta Si Si Si Ta", "substrate_atoms": 80, "positions_from_the_learned_potential_A": [[0.29, 6.78, 7.56], [2.65, 6.35, 7.05], [3.24, 8.27, 8.04], [5.32, 8.93, 7.54], [0.27, 3.07, 8.84], [2.36, 3.08, 8.16], [3.09, 4.98, 8.64], [5.25, 4.91, 8.74], [2.05, 9.69, 9.25], [6.17, 9.51, 9.41], [5.31, 1.48, 9.79], [3.02, 1.75, 9.86], [2.29, 5.67, 10.54], [0.01, 5.9, 10.56], [5.7, 8.1, 10.98], [3.15, 8.06, 11.0], [0.06, 2.35, 12.01], [2.58, 2.3, 12.02], [3.13, 4.49, 12.31], [5.4, 4.72, 12.38], [0.01, 8.82, 13.06], [2.28, 8.92, 13.28], [3.1, 0.94, 13.59], [5.23, 0.81, 13.74], [2.11, 5.47, 14.1], [6.22, 5.34, 14.25], [5.4, 7.29, 14.56], [3.13, 7.4, 14.78], [2.28, 1.57, 15.46], [0.01, 1.8, 15.53], [5.7, 4.0, 15.84], [3.17, 3.95, 15.9], [0.04, 8.12, 16.84], [2.58, 8.07, 16.9], [3.13, 0.34, 17.21], [5.4, 0.57, 17.28], [0.01, 4.67, 17.96], [2.28, 4.77, 18.18], [3.1, 6.73, 18.49], [5.23, 6.6, 18.64], [2.11, 1.32, 19.0], [6.22, 1.19, 19.15], [5.4, 3.14, 19.46], [3.13, 3.25, 19.68], [2.28, 7.35, 20.36], [0.01, 7.58, 20.43], [5.7, 9.78, 20.74], [3.17, 9.74, 20.79], [0.04, 3.97, 21.74], [2.58, 3.92, 21.8], [3.13, 6.12, 22.11], [5.4, 6.35, 22.18], [0.01, 0.52, 22.86], [2.28, 0.63, 23.07], [3.1, 2.58, 23.38], [5.23, 2.45, 23.53], [2.11, 7.11, 23.9], [6.22, 6.98, 24.05], [5.4, 8.93, 24.36], [3.13, 9.03, 24.58], [2.28, 3.2, 25.26], [0.01, 3.43, 25.33], [5.73, 5.64, 25.68], [3.2, 5.57, 25.67], [0.03, 9.83, 26.65], [2.58, 9.64, 26.69], [3.03, 1.9, 26.99], [5.26, 2.26, 26.96], [0.01, 6.16, 27.91], [2.31, 6.41, 28.01], [3.22, 8.36, 28.28], [5.36, 8.16, 28.38], [1.84, 2.94, 28.63], [6.0, 2.81, 28.88], [5.25, 4.76, 29.52], [3.03, 5.76, 30.04], [2.57, 9.05, 30.16], [0.26, 9.11, 30.21], [5.34, 1.19, 30.05], [2.31, 3.26, 31.0], [0.11, 3.36, 43.34], [2.64, 1.29, 43.35], [4.49, 4.81, 42.92], [0.34, 1.02, 42.15], [2.4, 3.63, 42.14], [4.49, 2.32, 41.58], [2.42, 1.17, 40.71], [0.32, 3.48, 40.71], [4.49, 9.77, 40.08], [0.31, 1.14, 39.44], [2.43, 3.5, 39.44], [4.49, 2.32, 38.78], [0.32, 3.56, 38.03], [2.42, 1.08, 38.03], [4.49, 9.77, 37.32], [2.42, 3.64, 36.63], [0.32, 1.0, 36.64], [4.5, 2.33, 35.99], [0.35, 3.62, 35.31], [2.42, 1.02, 35.33], [4.51, 4.83, 34.7], [0.29, 1.07, 34.0], [2.48, 3.58, 33.89], [4.5, 2.28, 33.08], [2.31, 0.94, 32.63], [0.3, 3.53, 32.68], [4.42, 9.82, 31.91], [0.11, 8.33, 43.34], [2.64, 6.26, 43.35], [4.49, 9.77, 42.92], [0.34, 5.99, 42.15], [2.4, 8.59, 42.14], [4.49, 7.28, 41.58], [2.42, 6.13, 40.71], [0.32, 8.44, 40.71], [4.49, 4.8, 40.08], [0.31, 6.11, 39.44], [2.43, 8.47, 39.44], [4.49, 7.29, 38.78], [0.32, 8.53, 38.03], [2.42, 6.05, 38.03], [4.5, 4.81, 37.31], [2.41, 8.6, 36.63], [0.33, 5.98, 36.61], [4.49, 7.28, 35.98], [0.3, 8.58, 35.31], [2.41, 6.0, 35.27], [4.47, 9.75, 34.65], [0.31, 6.04, 33.86], [2.41, 8.51, 33.96], [4.47, 7.31, 33.0], [2.4, 6.06, 32.35], [0.32, 8.6, 32.5], [4.59, 4.84, 31.97]], "relaxed_positions_A": [[0.29, 6.78, 7.56], [2.65, 6.35, 7.05], [3.24, 8.27, 8.04], [5.32, 8.93, 7.54], [0.27, 3.07, 8.84], [2.36, 3.08, 8.16], [3.09, 4.98, 8.64], [5.25, 4.91, 8.74], [2.05, 9.69, 9.25], [6.17, 9.51, 9.41], [5.31, 1.48, 9.79], [3.02, 1.75, 9.86], [2.29, 5.67, 10.54], [0.01, 5.9, 10.56], [5.7, 8.1, 10.98], [3.15, 8.06, 11.0], [0.06, 2.35, 12.01], [2.58, 2.3, 12.02], [3.13, 4.49, 12.31], [5.4, 4.72, 12.38], [0.01, 8.82, 13.06], [2.28, 8.92, 13.28], [3.1, 0.94, 13.59], [5.23, 0.81, 13.74], [2.11, 5.47, 14.1], [6.22, 5.34, 14.25], [5.4, 7.29, 14.56], [3.13, 7.4, 14.78], [2.28, 1.57, 15.46], [0.01, 1.8, 15.53], [5.7, 4.0, 15.84], [3.17, 3.95, 15.9], [0.04, 8.12, 16.84], [2.58, 8.07, 16.9], [3.13, 0.34, 17.21], [5.4, 0.57, 17.28], [0.01, 4.67, 17.96], [2.28, 4.77, 18.18], [3.1, 6.73, 18.49], [5.23, 6.6, 18.64], [2.11, 1.32, 19.0], [6.22, 1.19, 19.15], [5.4, 3.14, 19.46], [3.13, 3.25, 19.68], [2.28, 7.35, 20.36], [0.01, 7.58, 20.43], [5.7, 9.78, 20.74], [3.17, 9.74, 20.79], [0.04, 3.97, 21.74], [2.58, 3.92, 21.8], [3.13, 6.12, 22.11], [5.4, 6.35, 22.18], [0.01, 0.52, 22.86], [2.28, 0.63, 23.07], [3.1, 2.58, 23.38], [5.23, 2.45, 23.53], [2.11, 7.11, 23.9], [6.22, 6.98, 24.05], [5.4, 8.93, 24.36], [3.13, 9.03, 24.58], [2.28, 3.2, 25.26], [0.01, 3.43, 25.33], [5.71, 5.63, 25.67], [3.17, 5.58, 25.71], [0.02, 9.82, 26.66], [2.57, 9.66, 26.67], [3.04, 1.92, 27.02], [5.28, 2.25, 26.97], [-0.01, 6.2, 27.88], [2.29, 6.43, 28.02], [3.2, 8.38, 28.28], [5.34, 8.18, 28.39], [1.85, 2.97, 28.64], [6.0, 2.82, 28.89], [5.23, 4.77, 29.49], [2.98, 5.77, 30.06], [2.57, 9.08, 30.16], [0.28, 9.12, 30.24], [5.38, 1.22, 30.09], [2.33, 3.23, 31.0], [0.13, 3.35, 43.4], [2.66, 1.28, 43.41], [4.51, 4.8, 42.98], [0.36, 1.01, 42.2], [2.42, 3.61, 42.2], [4.51, 2.31, 41.64], [2.44, 1.16, 40.77], [0.34, 3.47, 40.77], [4.51, 9.76, 40.14], [0.33, 1.13, 39.5], [2.45, 3.49, 39.49], [4.51, 2.31, 38.84], [0.34, 3.55, 38.09], [2.44, 1.07, 38.09], [4.51, 9.76, 37.34], [2.44, 3.64, 36.65], [0.34, 0.98, 36.66], [4.51, 2.32, 36.0], [0.37, 3.62, 35.34], [2.44, 0.98, 35.36], [4.55, 4.81, 34.74], [0.3, 1.05, 34.02], [2.49, 3.62, 33.89], [4.52, 2.27, 33.12], [2.31, 0.89, 32.64], [0.3, 3.58, 32.71], [4.43, 9.83, 31.94], [0.13, 8.32, 43.4], [2.66, 6.24, 43.41], [4.51, 9.76, 42.98], [0.36, 5.98, 42.2], [2.42, 8.58, 42.2], [4.51, 7.27, 41.64], [2.44, 6.12, 40.77], [0.34, 8.43, 40.77], [4.51, 4.79, 40.14], [0.33, 6.1, 39.5], [2.45, 8.46, 39.49], [4.51, 7.28, 38.84], [0.34, 8.52, 38.09], [2.44, 6.04, 38.09], [4.52, 4.8, 37.33], [2.42, 8.6, 36.65], [0.36, 5.95, 36.63], [4.51, 7.28, 36.02], [0.32, 8.6, 35.35], [2.45, 5.97, 35.32], [4.48, 9.74, 34.73], [0.35, 6.07, 33.9], [2.42, 8.48, 33.99], [4.5, 7.31, 33.03], [2.42, 6.06, 32.36], [0.31, 8.61, 32.49], [4.59, 4.83, 31.97]], "largest_force_eV_per_A": 0.029}, "notes_on_the_results": {"warnings": ["The joined cell has rearranged, moving an atom of Hg in Cu₂HgSiS₄ by 2.0 Å, and another search could end elsewhere.", "The crystals have begun to react or mix, and the values include that. These atoms have lost at least half of their shortest bonds to their own crystal, and are bonded to the other: 1 Hg of Cu₂HgSiS₄ (from S to Si)."]}, "run_times": ["structure search with the learned potential PET-MAD and D3 (134 atoms): 335 s on 16 vCPUs (AMD EPYC).", "r²SCAN+rVV10 potentials and edges of a bulk crystal in our DFT code (16 atoms): 8 s on 16 vCPUs (AMD EPYC).", "HSE06 band edges of a bulk crystal in our DFT code (16 atoms): 9 s on 16 vCPUs (AMD EPYC).", "r²SCAN+rVV10 relaxation of a slab in our DFT code, 5 runs (54 to 134 atoms): 52 to 435 s each on 16 vCPUs (AMD EPYC, Intel Xeon).", "r²SCAN+rVV10 single point of a slab in our DFT code, 5 runs (54 to 134 atoms): 39 to 456 s each on 16 vCPUs (AMD EPYC, Intel Xeon)."]}